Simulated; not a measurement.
{"series": "The Σ5 (310)[001] symmetric tilt boundary in CsCl type crystals", "what_changes": "the crystal", "about": "These values are gathered from the members' own records, and the series may have further members that aren't given here. A pair of members is compared in the methods that have both. The methods disagree on it if two put it in opposite orders, each by more than any stated margin, and it's otherwise too close to tell if one is within that margin. Signs are counted likewise. A percentage is null where the mean size is within the margin. Agreement between methods doesn't show that they're right.", "quantities": [{"quantity": "the boundary's energy, in J/m²", "methods_and_checks": [{"for": ["CoAl"], "about": "DFT at 0 K in the DFT code, on the lowest form that a search with potentials found, but for any that was set aside. The boundary has the crystal's own composition. The parted faces keep the boundary's repeat, with no larger reconstruction, and may keep part of the boundary. A larger repeat or a further search may find a weaker cut. Our energies of conducting compounds' boundaries have no lab check, as we found no usable measurement."}, {"for": ["IrAl", "NiAl", "RuAl"], "about": "DFT at 0 K in the DFT code, on the lowest form that a search with potentials found, but for any that was set aside. r²SCAN relaxed it, and PBEsol and RPBE are single points, scaled to their own bulk volumes. The boundary has the crystal's own composition. The parted faces keep the boundary's repeat, with no larger reconstruction, and may keep part of the boundary. A larger repeat or a further search may find a weaker cut. Our energies of conducting compounds' boundaries have no lab check, as we found no usable measurement."}, {"for": ["RhAl"], "about": "DFT at 0 K in the DFT code, on the lowest form that a search with potentials found, but for any that was set aside. r²SCAN relaxed it, and PBEsol and RPBE are single points, scaled to their own bulk volumes. The boundary has the crystal's own composition. The parted faces keep the boundary's repeat, or a small multiple of it, with no larger reconstruction, and may keep part of the boundary. A larger repeat or a further search may find a weaker cut. Our energies of conducting compounds' boundaries have no lab check, as we found no usable measurement."}], "members": [{"member": "CoAl"}, {"member": "IrAl", "r²SCAN": 1.368, "PBEsol": 1.344, "RPBE": 1.172}, {"member": "NiAl", "r²SCAN": 1.22, "PBEsol": 1.16, "RPBE": 1.009}, {"member": "RhAl", "r²SCAN": 1.503, "PBEsol": 1.473, "RPBE": 1.284}, {"member": "RuAl", "r²SCAN": 1.424, "PBEsol": 1.48, "RPBE": 1.311}]}, {"quantity": "the work of separation, in J/m²", "methods_and_checks": [{"for": ["CoAl"], "about": "DFT at 0 K in the DFT code, on the lowest form that a search with potentials found, but for any that was set aside. The boundary has the crystal's own composition. The parted faces keep the boundary's repeat, with no larger reconstruction, and may keep part of the boundary. A larger repeat or a further search may find a weaker cut. Our energies of conducting compounds' boundaries have no lab check, as we found no usable measurement."}, {"for": ["IrAl", "NiAl", "RuAl"], "about": "DFT at 0 K in the DFT code, on the lowest form that a search with potentials found, but for any that was set aside. r²SCAN relaxed it, and PBEsol and RPBE are single points, scaled to their own bulk volumes. The boundary has the crystal's own composition. The parted faces keep the boundary's repeat, with no larger reconstruction, and may keep part of the boundary. A larger repeat or a further search may find a weaker cut. Our energies of conducting compounds' boundaries have no lab check, as we found no usable measurement."}, {"for": ["RhAl"], "about": "DFT at 0 K in the DFT code, on the lowest form that a search with potentials found, but for any that was set aside. r²SCAN relaxed it, and PBEsol and RPBE are single points, scaled to their own bulk volumes. The boundary has the crystal's own composition. The parted faces keep the boundary's repeat, or a small multiple of it, with no larger reconstruction, and may keep part of the boundary. A larger repeat or a further search may find a weaker cut. Our energies of conducting compounds' boundaries have no lab check, as we found no usable measurement."}], "members": [{"member": "CoAl"}, {"member": "IrAl", "r²SCAN": 3.67, "PBEsol": 3.85, "RPBE": 3.04}, {"member": "NiAl", "r²SCAN": 3.52, "PBEsol": 3.66, "RPBE": 2.84}, {"member": "RhAl", "r²SCAN": 3.4, "PBEsol": 3.6, "RPBE": 2.79}, {"member": "RuAl", "r²SCAN": 3.66, "PBEsol": 3.85, "RPBE": 3.11}]}, {"quantity": "the excess volume, in Å³/Å²", "methods_and_checks": [{"for": ["CoAl"], "about": "DFT at 0 K in the DFT code, on the lowest form that a search with potentials found, but for any that was set aside. The boundary has the crystal's own composition. The parted faces keep the boundary's repeat, with no larger reconstruction, and may keep part of the boundary. A larger repeat or a further search may find a weaker cut. Our energies of conducting compounds' boundaries have no lab check, as we found no usable measurement."}, {"for": ["IrAl", "NiAl", "RuAl"], "about": "DFT at 0 K in the DFT code, on the lowest form that a search with potentials found, but for any that was set aside. r²SCAN relaxed it, and PBEsol and RPBE are single points, scaled to their own bulk volumes. The boundary has the crystal's own composition. The parted faces keep the boundary's repeat, with no larger reconstruction, and may keep part of the boundary. A larger repeat or a further search may find a weaker cut. Our energies of conducting compounds' boundaries have no lab check, as we found no usable measurement."}, {"for": ["RhAl"], "about": "DFT at 0 K in the DFT code, on the lowest form that a search with potentials found, but for any that was set aside. r²SCAN relaxed it, and PBEsol and RPBE are single points, scaled to their own bulk volumes. The boundary has the crystal's own composition. The parted faces keep the boundary's repeat, or a small multiple of it, with no larger reconstruction, and may keep part of the boundary. A larger repeat or a further search may find a weaker cut. Our energies of conducting compounds' boundaries have no lab check, as we found no usable measurement."}], "members": [{"member": "CoAl"}, {"member": "IrAl", "r²SCAN": 0.5}, {"member": "NiAl", "r²SCAN": 0.39}, {"member": "RhAl", "r²SCAN": 0.47}, {"member": "RuAl", "r²SCAN": 0.25}]}]}